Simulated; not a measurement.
{"property": "local vibrational modes of a defect", "host": "α-Al₂O₃", "formula": "Al2O3", "defect": "P on a site of Al", "symbol": "P_Al", "charge": "0", "space_group_of_the_host": "R-3c", "series": ["Local modes of an atom on a site of Al in α-Al₂O₃", "Local modes of P_Al in α-Al₂O₃, by charge", "Local modes of P_Al(0) across hosts"], "method": "Every value is calculated by DFT, and not measured, in the plane-wave PAW program VASP 6.6.1, and is in the meta-GGA r²SCAN unless it's under another method's name. The cell has 190 sites, on the lattice of r²SCAN in our DFT code, with one mean-value k-point, a cutoff of 500 eV and the PAW files Al, O_GW_new and P_GW. Each run began with a rough one in PBEsol. The form and spin that it starts from were the lowest at this charge in HSE06, in a search of many sites, shapes and spins in our DFT code, in which this charge is stable for some Fermi levels. That leaves out states whose carrier spreads into the host's bands. Such a search misses a lower form in about 4% of cases. r²SCAN relaxed that start, and moved the light atom (P#1) by ±0.02 Å along three axes. The other force constants began as the perfect supercell's in r²SCAN, with guessed springs for new bonds. Those that a local mode needs were then calculated, by further moves along it, until at least 95% of it lay along calculated moves. That analysis is by our own code. To compare methods, r²SCAN, the screened hybrid HSE06 and the GGAs PBEsol and RPBE were each set to relax the defect in a cell of 80 sites with one k-point, and to move one light atom there along its stiffest axis. All keep that one lattice. Each method's own would change its values. There is no dispersion term, spin–orbit coupling, temperature or zero-point expansion of the lattice.", "lab_check": "For modes of heavier atoms, r²SCAN passed a check against 45 measured lines in semiconductors, with none in an oxide. It found no mode for one. Its harmonic values of the rest were 2.0% off on average and 9% at worst, and its changes between defects in one host were 8% off, with the right sign in 269 of the 270 that were over 3%. HSE06 was about 2% off, and PBEsol and RPBE 3 to 4% too low. Over both H and heavier atoms, 45 isotope shifts were 4.6% off. Most of the measured lines were read in abstracts, reviews and tables, and no mode in a gap of the host's bands was among them.", "known_error": "Most defects' modes in such crystals differ by under 3% between this cell and a smaller one. But among those for which the smaller was given up, as here, they differed by up to 15%, and no cell larger than this one was tried. Harder PAW files at 950 eV changed 115 defects' modes by 0.5% on average and 7% at most. Moving every atom changed three defects' by at most 0.2%. A mode near a band's edge can count as local in one cell and not in another, and one can be missed if it's weakly localised, above all in a gap, or if it lies mostly on a displaced neighbour. Under 1,000 cm⁻¹ HSE06's values, which come from its forces, are now and then rough. ", "definitions": "A local mode here lies outside the perfect crystal's phonon bands (over 1% above their top, or in a gap and 2.5% clear of them), and has at least 30% of its kinetic energy on the light atoms and their neighbours. The defect's other atoms may have modes of their own, which are given apart, and only where they were calculated and lie over 2% above the bands. The point group is that of the atoms within about 3 Å of the defect, to 0.05 Å. Modes that it makes degenerate are given as one, at their mean, since the cell's shape and its k-points can split them, and can lower the point group too. Wavenumbers are harmonic unless they're called anharmonic, and are for each element's commonest isotope. Whether a mode shows in infrared absorption or Raman scattering isn't calculated. A light atom's force constants and own wavenumbers are with every other atom held, along its three principal axes, and aren't lines of a spectrum. Its quartiles are those of the wavenumbers among which its kinetic energy along that axis is shared once all atoms move. Inside the host's bands these are rough, since they rest mostly on the perfect crystal's force constants, and are no sharp lines. A small v is a vacancy.", "notes": ["A smaller cell, of 80 sites, was tried first and given up. A light atom's bond came out 1.0% off the search's."], "structure_in_r²SCAN": {"shape": "One P lies on a 6-fold site of Al, with 3 O at 1.73 Å.", "point_group": "C3", "atoms_Å": {"P#1": "0.000 0.000 0.000", "O#2": "-0.713 1.409 0.707", "O#3": "1.576 -0.088 0.707", "O#4": "-0.865 -1.323 0.706"}, "largest_force_left_eV/Å": 0.006}, "electrons_in_r²SCAN": {"net_spin_μB": 0, "least_gap_within_one_spin_at_the_k_point_eV": 4.33, "energies_of_other_net_spins_above_it_unrelaxed_with_80_sites_and_one_k_point_eV": {"2 μB": 3.85}}, "top_of_the_host's_phonon_bands_in_r²SCAN": "877 cm⁻¹, from the force constants of a perfect cell of 190 sites. Those lack the long-range field of the longest longitudinal optical waves, which may lie higher, or in a gap. Without that field a gap among the optical bands can also close, and a mode in it then isn't listed.", "local_modes": "In r²SCAN none was found about P#1, whose motion is shared among the host's own modes, or only weakly localised.", "light_atoms_in_r²SCAN": [{"atom": "P#1", "neighbours_Å": {"O#3": 1.73, "O#2": 1.73, "O#4": 1.731}, "principal_axes": [{"axis": "0.02 0.02 1.00", "force_constant_eV/Å²": 24.5, "own_wavenumber_cm⁻¹": 463, "quartiles_cm⁻¹": [300, 350, 540]}, {"axis": "0.89 -0.46 -0.01", "force_constant_eV/Å²": 23.2, "own_wavenumber_cm⁻¹": 451, "quartiles_cm⁻¹": [270, 390, 540]}, {"axis": "0.46 0.89 -0.03", "force_constant_eV/Å²": 23.2, "own_wavenumber_cm⁻¹": 451, "quartiles_cm⁻¹": [270, 390, 540]}]}], "own_wavenumber_of_P#1_along_its_stiffest_axis": {"by_method_with_80_sites_and_one_k_point_cm⁻¹": {"r²SCAN": 461, "HSE06": 478, "PBEsol": 409, "RPBE": 417}, "methods'_range_as_%_of_their_mean": 15.7}, "bonds_by_method_with_80_sites_and_one_k_point_Å": {"mean from P#1 to O#3, O#2 and O#4": {"r²SCAN": 1.734, "HSE06": 1.713, "PBEsol": 1.807, "RPBE": 1.796}}, "host_crystal": {"primitive_cell_Å": ["-4.7596 0.0000 0.0000", "2.3798 -4.1219 0.0000", "-2.3798 1.3740 4.3321"], "supercell_matrices": {"190 sites": [[-2, -3, -1], [0, 2, -1], [3, 0, -1]], "80 sites": [[-2, -2, 0], [-2, 0, 0], [0, 0, -2]]}}, "run_times": ["r²SCAN relaxation, force constants and local modes, in VASP, in the small cell (80 atoms): 951 s on 16 vCPUs (Intel Xeon).", "r²SCAN relaxation, force constants and local modes, in VASP, in the main cell (190 atoms): 3,167 s on 16 vCPUs (AMD EPYC).", "r²SCAN relaxation and displacements, in VASP, in the small cell (80 atoms): 434 s on 16 vCPUs (AMD EPYC).", "HSE06 relaxation and displacements, in VASP, in the small cell (80 atoms): 1,231 s on 16 vCPUs (AMD EPYC).", "PBEsol relaxation and displacements, in VASP, in the small cell (80 atoms): 292 s on 16 vCPUs (Intel Xeon).", "RPBE relaxation and displacements, in VASP, in the small cell (80 atoms): 195 s on 16 vCPUs (AMD EPYC).", "r²SCAN single point at another spin, in VASP, in the small cell (80 atoms): 151 s on 16 vCPUs (AMD EPYC)."]}